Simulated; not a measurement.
{"series": "PtAl (B20) with any excess held in solution", "what_changes": "the composition", "about": "These values are gathered from the members' own records, and the series may have further members that aren't given here. A pair of members is compared in the methods that have both. The methods disagree on it if two put it in opposite orders, each by more than any stated margin, and it's otherwise too close to tell if one is within that margin. Signs are counted likewise. A percentage is null where the mean size is within the margin. Agreement between methods doesn't show that they're right.", "quantities": [{"quantity": "the activation energy for carrying Al through the bulk, in the direction where it's least, in eV", "methods_and_checks": ["Plane-wave DFT, on the structures of each member's meta-GGA, which began from a learned potential's search. PBEsol and RPBE are single points. An activation energy is the slope of the net transport's Arrhenius plot at 300 °C, with dilute defects in equilibrium, and includes their formation. In a compound a tracer's can be lower. This method missed its lab check. The main method differed from the measured values of 12 energies of vacancies' formation and migration by 12% on average; 5 elements' activation energies of self-diffusion by 3% on average; 5 elements' diffusion coefficients at high temperatures by a factor of 6.9 on average (all too low); 7 tracers' activation energies in compounds by 27% on average (5 too high); and 4 tracers' diffusion coefficients in compounds by a factor of 110 on average (all too low). Those are in Al, Co, Cu, Mo, MoSi2, Ni2Si, Ni3Al, NiAl, TiAl and W, and we found no firm value for Ru, Rh or Ir. Only the compounds' tracers were outside our limits. Compounds were taken as exactly stoichiometric, though a slight excess of one element can move their energies by more than these misses."], "members": [{"member": "0.2 at.% more Pt", "r²SCAN": 1.88, "PBEsol": 2.12, "RPBE": 1.73}, {"member": "stoichiometric", "r²SCAN": 2.7, "PBEsol": 2.91, "RPBE": 2.45}, {"member": "0.2 at.% more Al", "r²SCAN": 2.75, "PBEsol": 2.78, "RPBE": 2.42}], "agreement": {"margin": 0.05, "all methods": {"on_each_member's_sign": {"agree": 3, "disagree": 0}, "on_each_pair's_order": {"agree": 2, "disagree": 0, "too_close_to_tell": 1}}, "PBEsol against r²SCAN": {"on_each_member's_sign": {"agree": 3, "disagree": 0}, "on_each_pair's_order": {"agree": 2, "disagree": 0, "too_close_to_tell": 1}, "mean_difference": 0.16, "mean_absolute_difference_as_percent_of_the_mean_size": 6.5, "mean_absolute_difference_in_changes_between_members_as_percent_of_their_mean_size": 24.1}, "RPBE against r²SCAN": {"on_each_member's_sign": {"agree": 3, "disagree": 0}, "on_each_pair's_order": {"agree": 2, "disagree": 0, "too_close_to_tell": 1}, "mean_difference": -0.243, "mean_absolute_difference_as_percent_of_the_mean_size": 10.0, "mean_absolute_difference_in_changes_between_members_as_percent_of_their_mean_size": 20.7}}}, {"quantity": "the activation energy for carrying Pt through the bulk, in the direction where it's least, in eV", "methods_and_checks": ["Plane-wave DFT, on the structures of each member's meta-GGA, which began from a learned potential's search. PBEsol and RPBE are single points. An activation energy is the slope of the net transport's Arrhenius plot at 300 °C, with dilute defects in equilibrium, and includes their formation. In a compound a tracer's can be lower. This method missed its lab check. The main method differed from the measured values of 12 energies of vacancies' formation and migration by 12% on average; 5 elements' activation energies of self-diffusion by 3% on average; 5 elements' diffusion coefficients at high temperatures by a factor of 6.9 on average (all too low); 7 tracers' activation energies in compounds by 27% on average (5 too high); and 4 tracers' diffusion coefficients in compounds by a factor of 110 on average (all too low). Those are in Al, Co, Cu, Mo, MoSi2, Ni2Si, Ni3Al, NiAl, TiAl and W, and we found no firm value for Ru, Rh or Ir. Only the compounds' tracers were outside our limits. Compounds were taken as exactly stoichiometric, though a slight excess of one element can move their energies by more than these misses."], "members": [{"member": "0.2 at.% more Pt", "r²SCAN": 1.78, "PBEsol": 2.03, "RPBE": 1.64}, {"member": "stoichiometric", "r²SCAN": 3.96, "PBEsol": 3.94, "RPBE": 3.5}, {"member": "0.2 at.% more Al", "r²SCAN": 2.74, "PBEsol": 2.79, "RPBE": 2.42}], "agreement": {"margin": 0.05, "all methods": {"on_each_member's_sign": {"agree": 3, "disagree": 0}, "on_each_pair's_order": {"agree": 3, "disagree": 0}}, "PBEsol against r²SCAN": {"on_each_member's_sign": {"agree": 3, "disagree": 0}, "on_each_pair's_order": {"agree": 3, "disagree": 0}, "mean_difference": 0.0933, "mean_absolute_difference_as_percent_of_the_mean_size": 3.8, "mean_absolute_difference_in_changes_between_members_as_percent_of_their_mean_size": 12.4}, "RPBE against r²SCAN": {"on_each_member's_sign": {"agree": 3, "disagree": 0}, "on_each_pair's_order": {"agree": 3, "disagree": 0}, "mean_difference": -0.307, "mean_absolute_difference_as_percent_of_the_mean_size": 10.8, "mean_absolute_difference_in_changes_between_members_as_percent_of_their_mean_size": 14.7}}}, {"quantity": "the activation energy for carrying whole formula units through the bulk, in the direction where it's least, in eV", "methods_and_checks": ["Plane-wave DFT, on the structures of each member's meta-GGA, which began from a learned potential's search. PBEsol and RPBE are single points. An activation energy is the slope of the net transport's Arrhenius plot at 300 °C, with dilute defects in equilibrium, and includes their formation. In a compound a tracer's can be lower. This method missed its lab check. The main method differed from the measured values of 12 energies of vacancies' formation and migration by 12% on average; 5 elements' activation energies of self-diffusion by 3% on average; 5 elements' diffusion coefficients at high temperatures by a factor of 6.9 on average (all too low); 7 tracers' activation energies in compounds by 27% on average (5 too high); and 4 tracers' diffusion coefficients in compounds by a factor of 110 on average (all too low). Those are in Al, Co, Cu, Mo, MoSi2, Ni2Si, Ni3Al, NiAl, TiAl and W, and we found no firm value for Ru, Rh or Ir. Only the compounds' tracers were outside our limits. Compounds were taken as exactly stoichiometric, though a slight excess of one element can move their energies by more than these misses."], "members": [{"member": "0.2 at.% more Pt", "r²SCAN": 1.84, "PBEsol": 2.06, "RPBE": 1.67}, {"member": "stoichiometric", "r²SCAN": 3.96, "PBEsol": 3.94, "RPBE": 3.5}, {"member": "0.2 at.% more Al", "r²SCAN": 2.75, "PBEsol": 2.78, "RPBE": 2.42}], "agreement": {"margin": 0.05, "all methods": {"on_each_member's_sign": {"agree": 3, "disagree": 0}, "on_each_pair's_order": {"agree": 3, "disagree": 0}}, "PBEsol against r²SCAN": {"on_each_member's_sign": {"agree": 3, "disagree": 0}, "on_each_pair's_order": {"agree": 3, "disagree": 0}, "mean_difference": 0.0767, "mean_absolute_difference_as_percent_of_the_mean_size": 3.2, "mean_absolute_difference_in_changes_between_members_as_percent_of_their_mean_size": 11.3}, "RPBE against r²SCAN": {"on_each_member's_sign": {"agree": 3, "disagree": 0}, "on_each_pair's_order": {"agree": 3, "disagree": 0}, "mean_difference": -0.32, "mean_absolute_difference_as_percent_of_the_mean_size": 11.2, "mean_absolute_difference_in_changes_between_members_as_percent_of_their_mean_size": 13.7}}}]}